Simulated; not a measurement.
{"subject": "Diffusion of Th along the Σ3 (111)[1-10] symmetric tilt boundary of Ir (fcc)", "series": ["Solutes and the host's own atoms diffusing along the Σ3 (111)[1-10] symmetric tilt boundary of Ir (fcc), in which the moving element changes", "Diffusion of Th along grain boundaries of Ir (fcc), in which the boundary changes", "Diffusion of Th along the Σ3 (111)[1-10] symmetric tilt boundary of metals, in which the host changes"], "method": "Plane-wave PAW r²SCAN, at a cutoff of 570 eV, with no spin–orbit coupling, zero-point energy, tunnelling or entropy. The periodic cell has 144 sites and one defect, 9.4 Å from its images. Its size is fixed, as are the atoms at its second boundary, 13.3 Å away. The perfect crystal's cell has 108 sites, and meshes that are about as dense. A learned potential proposed the defect's forms and the hops between them, some of several atoms at once, within about 4.5 Å of the boundary. An optimiser of ours then relaxed on r²SCAN's forces the forms that might be lowest, and the forms and saddles of the lowest routes, aiming at 0.03 eV/Å, on 6 k-points and with a Gaussian smearing of 0.25 eV. Those runs had no spin. Hops in which atoms pass from site to site in a ring round the cell were left out. Each relaxed hop was traced from end to end, in steps that move no atom by more than about 1 Å, so a short one may have no points but its ends and its top. No frequencies were calculated. Each energy is a single point on 30 k-points, with a search for lower electronic states, extrapolated from a smearing of 0.15 eV. There the program solves a few k-points and interpolates to the rest, and the search's trials take a coarser mesh. The other methods are such single points on r²SCAN's deciding structures, on 30 k-points, scaled to their own volume of Ir: PBEsol (330 eV, lengths × 0.9959) and RPBE (330 eV, lengths × 1.011). Lengths, charges and moments are r²SCAN's. A route is a chain of hops that carries Th on without end, at least partly along the named direction, and its migration barrier is its highest point over that defect's lowest form. A guest and its vacancy or extra atom travel together, within about half the cell's width, so routes on which they part are left out. Each activation energy counts from the lowest state in its own cell, so where the boundary binds the mover it can have a higher one than the crystal and still carry more. An activation energy adds the cost of forming that defect from the lowest state of Th in the same cell, with the host's atoms taken from or given to the perfect crystal.", "known_errors": "In random cases without a gap, a second search, twice as hard and on another potential, changed the easiest direction's value by 0.03 eV on average (2% of the mean value), and by over 0.1 eV in 4 of 32, and the other direction's by 0.02 eV on average (1% of the mean value), and by over 0.1 eV in 3 of 32. In tests, mostly of metals' grain boundaries, a new search in a cell of about twice the area changed the easiest direction's value by 0.15 eV on average (8% of the mean value), and by over 0.1 eV in 7 of 12, and the other direction's by 0.13 eV on average (6% of the mean value), and by over 0.1 eV in 3 of 11. One ordered boundary or interface at 0 K isn't a real one, which is more disordered and has many routes.", "lab_check": "This sort missed its lab check, of activation energies in metals. Differences between guests in one metal were off by 0.41 eV, or 148% of their measured size. Differences between metals' self-diffusion were off by 0.50 eV, or 54% of their measured size. Most guests' measurements are of the triple product, which includes segregation, and were compared with the route's top over the guest in the perfect crystal. The median of three of our higher-energy boundaries stood for a polycrystal. Each was taken in its easiest direction, though a real polycrystal needs the harder ones too.", "clean_boundary": {"method": "r²SCAN", "crystal": "fcc", "sigma": 3, "disorientation_deg": 60.0, "excess_volume_A": 0.0, "work_of_separation_J_m2": 4.87, "roomiest_hole_radius_A": 1.93, "roomiest_hole_radius_in_the_bulk_A": 1.92, "repeat_in_coincidence_cells": 1, "found_by": "A search of 3,887 trials on interatomic potentials, ranked by the learned PET-MAD, varied the grains' slide, the boundary's number of atoms and its repeat, at the crystal's composition. r²SCAN relaxed the lowest candidates, and this is the lowest of those that ended soundly, or the simplest that ties with it."}, "in_the_perfect_crystal": [{"defect": "Th on a site", "searched": {"PET-MAD": {"starts": 5, "forms": 1}, "r²SCAN": {"forms": 1}}, "forms": [{"form": "A", "Th": {"neighbours_A": {"Ir": [2.81, 2.81, 2.81, 2.81, 2.81, 2.81, 2.81, 2.81, 2.81, 2.81, 2.81, 2.81]}, "next_atom_beyond_those_A": 3.84, "Voronoi_volume_A3": 15.7, "from_the_nearest_Ir_site_A": 0.0, "Bader_charge_e": 1.69}, "over_the_lowest_form_eV": {"r²SCAN": 0.0}}], "lowest_form_over_the_lowest_state_of_Th_here_eV": {"r²SCAN": 0.0, "PBEsol": 0.0, "RPBE": 0.0}}, {"defect": "Th in place of Ir, with one Ir vacancy", "searched": {"PET-MAD": {"starts": 20, "forms": 4, "paths": 8}, "r²SCAN": {"forms": 2, "paths": 2}}, "forms": [{"form": "A", "Th": {"neighbours_A": {"Ir": [2.68, 2.68, 2.69, 2.69, 2.84, 2.85, 3.01, 3.01, 3.01, 3.01, 3.19, 3.48, 3.48]}, "next_atom_beyond_those_A": 3.87, "Voronoi_volume_A3": 18.1, "from_the_nearest_Ir_site_A": 0.49, "Bader_charge_e": 1.76}, "emptiest_Ir_site_before_it_was_emptied": {"neighbours_A": {"Ir": [2.72, 2.72, 2.72, 2.72, 2.72, 2.72, 2.72, 2.72, 2.72, 2.72, 2.72, 2.72]}, "next_atom_beyond_those_A": 3.84, "Voronoi_volume_A3": 14.2}, "nearest_atom_to_that_site_now_A": 2.23, "Th_to_that_A": 2.23, "over_the_lowest_form_eV": {"r²SCAN": 0.0}}, {"form": "B", "Th": {"neighbours_A": {"Ir": [2.81, 2.81, 2.81, 2.81, 2.81, 2.82, 2.82, 2.82, 2.82, 2.82, 2.83, 2.83]}, "next_atom_beyond_those_A": 3.82, "Voronoi_volume_A3": 15.8, "from_the_nearest_Ir_site_A": 0.03, "Bader_charge_e": 1.68}, "emptiest_Ir_site_before_it_was_emptied": {"neighbours_A": {"Ir": [2.72, 2.72, 2.72, 2.72, 2.72, 2.72, 2.72, 2.72, 2.72, 2.72, 2.72, 2.72]}, "next_atom_beyond_those_A": 3.84, "Voronoi_volume_A3": 14.2}, "nearest_atom_to_that_site_now_A": 2.6, "Th_to_that_A": 4.68, "over_the_lowest_form_eV": {"r²SCAN": 1.18}}], "lowest_form_over_the_lowest_state_of_Th_here_eV": {"r²SCAN": 0.45, "PBEsol": 0.73, "RPBE": 0.51}, "main_hops": [{"hop": 1, "between_forms": ["A", "A"], "atoms_that_move_A": [["Th", 1.74]], "Th_at_the_top": {"neighbours_A": {"Ir": [2.58, 2.58, 2.58, 2.58]}, "next_atom_beyond_those_A": 3.07, "Voronoi_volume_A3": 19.2, "Bader_charge_e": 1.76}, "top_over_its_two_ends_eV": {"r²SCAN": [0.26, 0.26]}, "top_over_the_lowest_form_eV": {"r²SCAN": 0.26}}, {"hop": 2, "between_forms": ["A", "B"], "atoms_that_move_A": [["Ir", 2.57]], "Ir_at_the_top": {"neighbours_A": {"Ir": [2.47, 2.48, 2.52, 2.53, 2.87, 2.9, 2.99, 3.06], "Th": [3.1]}, "next_atom_beyond_those_A": 3.52, "Voronoi_volume_A3": 17.7, "Bader_charge_e": -0.05}, "top_over_its_two_ends_eV": {"r²SCAN": [2.54, 1.36]}, "top_over_the_lowest_form_eV": {"r²SCAN": 2.54}}], "lowest_route_in_any_direction": {"hops_in_a_repeat": 7, "repeat_A": 2.72, "highest_hop": 2, "migration_barrier_eV": {"r²SCAN": 2.54, "PBEsol": 2.65, "RPBE": 2.35}}}, {"defect": "Th as an interstitial, or on a site beside an interstitial Ir atom", "not_calculated": "The learned potential put this defect's forms, and any routes that it found, over 1 eV above another's."}], "at_the_boundary": [{"defect": "Th on a site", "searched": {"PET-MAD": {"starts": 15, "forms": 3}, "r²SCAN": {"forms": 2}}, "forms": [{"form": "A", "Th": {"height_A": 2.16, "neighbours_A": {"Ir": [2.79, 2.79, 2.79, 2.79, 2.79, 2.79, 2.81, 2.81, 2.81, 2.85, 2.85, 2.85]}, "next_atom_beyond_those_A": 3.81, "Voronoi_volume_A3": 15.7, "from_the_nearest_Ir_site_A": 0.07, "Bader_charge_e": 1.67}, "over_the_lowest_form_eV": {"r²SCAN": 0.0}}], "lowest_form_over_the_lowest_state_of_Th_here_eV": {"r²SCAN": 0.0, "PBEsol": 0.0, "RPBE": 0.0}}, {"defect": "Th in place of Ir, with one Ir vacancy", "searched": {"PET-MAD": {"starts": 59, "forms": 27, "paths": 97}, "r²SCAN": {"forms": 6, "paths": 3, "further_tops_looked_at": 5}}, "forms": [{"form": "A", "Th": {"height_A": 1.75, "neighbours_A": {"Ir": [2.68, 2.68, 2.7, 2.7, 2.83, 2.83, 3.0, 3.0, 3.07, 3.07, 3.24, 3.44, 3.44]}, "next_atom_beyond_those_A": 3.87, "Voronoi_volume_A3": 18.3, "from_the_nearest_Ir_site_A": 0.56, "Bader_charge_e": 1.76}, "emptiest_Ir_site_before_it_was_emptied": {"height_A": 0.0, "neighbours_A": {"Ir": [2.72, 2.72, 2.72, 2.72, 2.72, 2.72, 2.73, 2.73, 2.73, 2.73, 2.73, 2.73]}, "next_atom_beyond_those_A": 3.85, "Voronoi_volume_A3": 14.3}, "nearest_atom_to_that_site_now_A": 2.17, "Th_to_that_A": 2.17, "over_the_lowest_form_eV": {"r²SCAN": 0.0}}, {"form": "B", "Th": {"height_A": 2.19, "neighbours_A": {"Ir": [2.67, 2.67, 2.7, 2.72, 2.84, 2.85, 2.98, 2.98, 2.99, 3.01, 3.13]}, "next_atom_beyond_those_A": 3.5, "Voronoi_volume_A3": 18.0, "from_the_nearest_Ir_site_A": 0.43, "Bader_charge_e": 1.75}, "emptiest_Ir_site_before_it_was_emptied": {"height_A": 2.23, "neighbours_A": {"Ir": [2.71, 2.71, 2.71, 2.72, 2.72, 2.72, 2.72, 2.72, 2.72, 2.73, 2.73, 2.73]}, "next_atom_beyond_those_A": 3.84, "Voronoi_volume_A3": 14.2}, "nearest_atom_to_that_site_now_A": 2.29, "Th_to_that_A": 2.29, "over_the_lowest_form_eV": {"r²SCAN": 0.04}}, {"form": "C", "Th": {"height_A": 0.0, "neighbours_A": {"Ir": [2.66, 2.67, 2.7, 2.7, 2.83, 2.83, 3.0, 3.02, 3.02, 3.05, 3.21]}, "next_atom_beyond_those_A": 3.48, "Voronoi_volume_A3": 18.1, "from_the_nearest_Ir_site_A": 0.5, "Bader_charge_e": 1.75}, "emptiest_Ir_site_before_it_was_emptied": {"height_A": 0.0, "neighbours_A": {"Ir": [2.72, 2.72, 2.72, 2.72, 2.72, 2.72, 2.73, 2.73, 2.73, 2.73, 2.73, 2.73]}, "next_atom_beyond_those_A": 3.85, "Voronoi_volume_A3": 14.3}, "nearest_atom_to_that_site_now_A": 2.22, "Th_to_that_A": 2.22, "over_the_lowest_form_eV": {"r²SCAN": 0.1}}, {"form": "D", "Th": {"height_A": 0.0, "neighbours_A": {"Ir": [2.8, 2.8, 2.81, 2.81, 2.81, 2.81, 2.81, 2.82, 2.83, 2.83, 2.83, 2.83]}, "next_atom_beyond_those_A": 3.84, "Voronoi_volume_A3": 15.8, "from_the_nearest_Ir_site_A": 0.0, "Bader_charge_e": 1.66}, "emptiest_Ir_site_before_it_was_emptied": {"height_A": 0.0, "neighbours_A": {"Ir": [2.72, 2.72, 2.72, 2.72, 2.72, 2.72, 2.73, 2.73, 2.73, 2.73, 2.73, 2.73]}, "next_atom_beyond_those_A": 3.85, "Voronoi_volume_A3": 14.3}, "nearest_atom_to_that_site_now_A": 2.61, "Th_to_that_A": 4.71, "over_the_lowest_form_eV": {"r²SCAN": 1.5}}], "lowest_form_over_the_lowest_state_of_Th_here_eV": {"r²SCAN": 0.27, "PBEsol": 0.56, "RPBE": 0.34}, "main_hops": [{"hop": 1, "between_forms": ["C", "C"], "atoms_that_move_A": [["Th", 1.72]], "Th_at_the_top": {"height_A": 0.0, "neighbours_A": {"Ir": [2.56, 2.57, 2.62, 2.62]}, "next_atom_beyond_those_A": 3.04, "Voronoi_volume_A3": 19.2, "Bader_charge_e": 1.76}, "top_over_its_two_ends_eV": {"r²SCAN": [0.26, 0.26]}, "top_over_the_lowest_form_eV": {"r²SCAN": 0.36}}, {"hop": 2, "between_forms": ["D", "C"], "atoms_that_move_A": [["Ir", 2.59]], "Ir_at_the_top": {"height_A": 0.0, "neighbours_A": {"Ir": [2.43, 2.51, 2.51, 2.53]}, "next_atom_beyond_those_A": 2.91, "Voronoi_volume_A3": 17.6, "Bader_charge_e": -0.07}, "top_over_its_two_ends_eV": {"r²SCAN": [0.94, 2.34]}, "top_over_the_lowest_form_eV": {"r²SCAN": 2.44}}], "lowest_route_along_[1-10]": {"hops_in_a_repeat": 10, "repeat_A": {"[1-10]": 1.36, "[11-2]": 2.35}, "highest_hop": 2, "migration_barrier_eV": {"r²SCAN": 2.44, "PBEsol": 2.51, "RPBE": 2.24}}, "lowest_route_along_[11-2]": {"hops_in_a_repeat": 10, "repeat_A": {"[1-10]": 1.36, "[11-2]": 2.35}, "highest_hop": 2, "migration_barrier_eV": {"r²SCAN": 2.44, "PBEsol": 2.51, "RPBE": 2.24}}}, {"defect": "Th as an interstitial, or on a site beside an interstitial Ir atom", "not_calculated": "The learned potential put this defect's forms, and any routes that it found, over 1 eV above another's."}], "result": {"in the perfect crystal": {"carried_in_r²SCAN_by": "Th in place of Ir, with one Ir vacancy", "activation_energy_eV": {"r²SCAN": 3.0, "PBEsol": 3.38, "RPBE": 2.86}}, "along [1-10]": {"carried_in_r²SCAN_by": "Th in place of Ir, with one Ir vacancy", "activation_energy_eV": {"r²SCAN": 2.71, "PBEsol": 3.07, "RPBE": 2.57}}, "along [11-2]": {"carried_in_r²SCAN_by": "Th in place of Ir, with one Ir vacancy", "activation_energy_eV": {"r²SCAN": 2.71, "PBEsol": 3.07, "RPBE": 2.57}}, "segregation_energy_eV_negative_if_bound": {"r²SCAN": -0.21, "PBEsol": -0.21, "RPBE": -0.18}, "easiest_top_over_the_lowest_state_in_the_perfect_crystal_eV": {"r²SCAN": 2.49, "PBEsol": 2.86, "RPBE": 2.39}, "easiest_direction_less_the_perfect_crystal_eV": {"r²SCAN": -0.29, "PBEsol": -0.31, "RPBE": -0.29}, "agreement": "The methods agree on the sign. In r²SCAN, PBEsol and RPBE the activation energy is lower along the boundary. They span 0.02 eV, or 6% of the largest.", "with_the_segregation_energy_counted": {"about": "That difference plus the segregation energy is the change in the activation energy of the flux of Th, while it's dilute and in equilibrium with the perfect crystal. A strongly bound one soon fills its sites, and then gains less.", "easiest_direction_less_the_perfect_crystal_eV": {"r²SCAN": -0.5, "PBEsol": -0.52, "RPBE": -0.47}, "agreement": "The methods agree on the sign. In r²SCAN, PBEsol and RPBE that flux has a lower activation energy along the boundary. They span 0.05 eV, or 10% of the largest."}, "log10_rates": {"about": "The common logarithm of (kT/h) exp(−E/kT), per second, with that activation energy as E. The prefactor is assumed, and entropies and correlation are left out, so it may be off by a few powers of ten.", "at_100_C": {"easiest direction": {"r²SCAN": -23.7, "PBEsol": -28.6, "RPBE": -21.8, "spread": 6.8}, "perfect crystal": {"r²SCAN": -27.6, "PBEsol": -32.8, "RPBE": -25.7, "spread": 7.1}}, "at_400_C": {"easiest direction": {"r²SCAN": -7.1, "PBEsol": -9.8, "RPBE": -6.1, "spread": 3.7}, "perfect crystal": {"r²SCAN": -9.3, "PBEsol": -12.2, "RPBE": -8.3, "spread": 3.9}}}}, "structures": {"of": "Th in place of Ir, with one Ir vacancy, at the boundary, relaxed in r²SCAN", "cell_A": [[8.1564, -4.7091, 0.0], [8.1564, 4.7091, 0.0], [0.0, 0.0, 26.646]], "boundary_at_z_A": 13.32, "symbols": "Ir Ir Ir Ir Ir Ir Ir Ir Ir Ir Ir Ir Ir Ir Ir Ir Ir Ir Ir Ir Ir Ir Ir Ir Ir Ir Ir Ir Ir Ir Ir Ir Ir Ir Ir Ir Ir Ir Ir Ir Ir Ir Ir Ir Ir Ir Ir Ir Ir Ir Ir Ir Ir Ir Ir Ir Ir Ir Ir Ir Ir Ir Ir Ir Ir Ir Ir Ir Ir Ir Ir Ir Ir Ir Ir Ir Ir Ir Ir Ir Ir Ir Ir Ir Ir Ir Ir Ir Ir Ir Ir Ir Ir Ir Ir Ir Ir Ir Ir Ir Ir Ir Ir Ir Ir Ir Ir Ir Ir Ir Ir Ir Ir Ir Ir Ir Ir Ir Ir Ir Ir Ir Ir Ir Ir Ir Ir Ir Ir Ir Ir Ir Ir Ir Ir Ir Ir Ir Ir Ir Ir Ir Th", "lowest_form_A": [[0.68, 1.18, 0.0], [3.4, 1.18, 0.0], [4.76, 3.53, 0.0], [4.76, -1.18, 0.0], [6.12, 1.18, 0.0], [7.48, 3.53, 0.0], [7.48, -1.18, 0.0], [8.84, 1.18, 0.0], [10.2, 3.53, 0.0], [10.2, -1.18, 0.0], [11.56, 1.18, 0.0], [14.27, 1.18, 0.0], [2.03, 0.39, 2.22], [2.02, 1.95, 4.44], [0.66, 1.16, 6.66], [2.02, 0.37, 8.87], [2.06, 1.98, 15.54], [2.06, 0.41, 17.76], [0.7, 1.19, 19.98], [2.06, 1.97, 22.21], [2.05, 0.4, 24.42], [4.75, 0.39, 2.23], [4.74, 1.95, 4.43], [3.38, 1.17, 6.66], [4.72, 0.39, 8.89], [4.74, 1.94, 11.1], [3.57, 1.13, 13.47], [4.81, 2.01, 15.6], [4.78, 0.41, 17.77], [3.42, 1.19, 20.0], [4.77, 1.97, 22.21], [4.77, 0.4, 24.42], [6.11, 2.74, 2.23], [6.1, 4.3, 4.44], [4.74, 3.52, 6.64], [6.08, 2.73, 8.88], [6.08, 4.3, 11.11], [4.76, 3.54, 13.33], [6.18, 4.35, 15.55], [6.16, 2.77, 17.78], [4.78, 3.54, 19.99], [6.13, 4.32, 22.21], [6.13, 2.75, 24.42], [6.11, -1.97, 2.23], [6.1, -0.4, 4.44], [4.73, -1.19, 6.66], [6.07, -1.96, 8.85], [6.09, -0.41, 11.1], [4.8, -1.18, 13.34], [6.15, -0.38, 15.56], [6.15, -1.95, 17.77], [4.79, -1.17, 19.98], [6.13, -0.38, 22.21], [6.13, -1.96, 24.42], [7.47, 0.39, 2.23], [7.46, 1.95, 4.43], [6.1, 1.17, 6.66], [7.44, 0.37, 8.87], [7.43, 1.93, 11.09], [6.18, 1.2, 13.34], [7.52, 1.99, 15.57], [7.5, 0.41, 17.78], [6.14, 1.19, 20.0], [7.49, 1.97, 22.21], [7.48, 0.4, 24.42], [8.83, 2.74, 2.23], [8.82, 4.31, 4.43], [7.46, 3.52, 6.66], [8.82, 2.71, 8.85], [8.74, 4.19, 11.05], [7.5, 3.56, 13.33], [8.87, 4.37, 15.51], [8.86, 2.77, 17.77], [7.5, 3.55, 20.0], [8.85, 4.33, 22.22], [8.85, 2.75, 24.42], [8.83, -1.97, 2.22], [8.82, -0.4, 4.43], [7.45, -1.18, 6.63], [8.81, -1.97, 8.87], [8.8, -0.36, 11.08], [7.52, -1.19, 13.33], [8.84, -0.39, 15.58], [8.86, -1.95, 17.76], [7.5, -1.16, 20.0], [8.85, -0.38, 22.21], [8.85, -1.96, 24.42], [10.19, 0.39, 2.23], [10.18, 1.96, 4.44], [8.82, 1.16, 6.65], [10.18, 0.36, 8.89], [10.17, 1.94, 11.1], [8.85, 1.21, 13.33], [10.22, 1.98, 15.56], [10.22, 0.41, 17.77], [8.86, 1.2, 19.98], [10.21, 1.97, 22.21], [10.2, 0.4, 24.42], [11.54, 2.74, 2.23], [11.54, 4.31, 4.43], [10.18, 3.51, 6.63], [11.52, 2.73, 8.87], [11.57, 4.27, 11.08], [10.21, 3.57, 13.33], [11.56, 4.32, 15.58], [11.58, 2.76, 17.78], [10.22, 3.55, 20.0], [11.57, 4.32, 22.21], [11.56, 2.75, 24.42], [11.54, -1.97, 2.23], [11.54, -0.4, 4.43], [10.18, -1.19, 6.66], [11.52, -1.98, 8.9], [11.53, -0.4, 11.1], [10.24, -1.01, 13.47], [11.62, -0.37, 15.6], [11.58, -1.94, 17.78], [10.22, -1.17, 20.0], [11.57, -0.38, 22.21], [11.56, -1.96, 24.42], [12.9, 0.39, 2.23], [12.9, 1.95, 4.43], [11.54, 1.16, 6.65], [12.88, 0.37, 8.88], [12.86, 1.94, 11.09], [11.61, 1.22, 13.34], [12.96, 1.99, 15.57], [12.95, 0.42, 17.78], [11.58, 1.19, 20.0], [12.93, 1.97, 22.21], [12.92, 0.4, 24.42], [15.62, 0.38, 2.23], [15.62, 1.95, 4.43], [14.26, 1.17, 6.65], [15.61, 0.38, 8.88], [15.47, 1.94, 11.05], [14.31, 1.18, 13.33], [15.69, 1.96, 15.51], [15.66, 0.41, 17.77], [14.3, 1.19, 20.0], [15.65, 1.97, 22.22], [15.64, 0.4, 24.42], [1.78, 1.81, 11.57]], "top_of_the_easiest_route_A": [[0.68, 1.18, 0.0], [3.4, 1.18, 0.0], [4.76, 3.53, 0.0], [4.76, -1.18, 0.0], [6.12, 1.18, 0.0], [7.48, 3.53, 0.0], [7.48, -1.18, 0.0], [8.84, 1.18, 0.0], [10.2, 3.53, 0.0], [10.2, -1.18, 0.0], [11.56, 1.18, 0.0], [14.27, 1.18, 0.0], [2.04, 0.39, 2.22], [2.04, 1.96, 4.43], [0.67, 1.17, 6.66], [2.04, 0.4, 8.86], [2.1, 2.03, 10.97], [2.1, 2.03, 15.68], [2.04, 0.4, 17.78], [0.67, 1.17, 19.99], [2.04, 1.96, 22.22], [2.04, 0.39, 24.42], [4.76, 0.39, 2.22], [4.76, 1.96, 4.42], [3.4, 1.17, 6.64], [4.75, 0.39, 8.86], [4.79, 1.95, 11.03], [3.8, 2.24, 13.32], [4.79, 1.95, 15.62], [4.75, 0.39, 17.78], [3.4, 1.17, 20.01], [4.76, 1.96, 22.22], [4.76, 0.39, 24.42], [6.12, 2.75, 2.22], [6.12, 4.32, 4.42], [4.76, 3.54, 6.64], [6.12, 2.76, 8.86], [6.12, 4.32, 11.12], [6.12, 4.32, 15.53], [6.12, 2.76, 17.79], [4.76, 3.54, 20.0], [6.12, 4.32, 22.22], [6.12, 2.75, 24.42], [6.12, -1.96, 2.22], [6.12, -0.39, 4.42], [4.76, -1.18, 6.65], [6.1, -1.95, 8.85], [6.09, -0.4, 11.09], [4.73, -1.15, 13.32], [6.09, -0.4, 15.56], [6.1, -1.95, 17.8], [4.76, -1.18, 20.0], [6.12, -0.39, 22.22], [6.12, -1.96, 24.42], [7.48, 0.39, 2.22], [7.48, 1.96, 4.43], [6.12, 1.18, 6.64], [7.46, 0.39, 8.86], [7.47, 1.98, 11.08], [6.09, 1.17, 13.32], [7.47, 1.98, 15.56], [7.46, 0.39, 17.78], [6.12, 1.18, 20.01], [7.48, 1.96, 22.22], [7.48, 0.39, 24.42], [8.84, 2.75, 2.22], [8.84, 4.32, 4.43], [7.48, 3.53, 6.64], [8.84, 2.72, 8.83], [8.82, 4.27, 11.03], [7.37, 3.53, 13.32], [8.82, 4.27, 15.62], [8.84, 2.72, 17.82], [7.48, 3.53, 20.01], [8.84, 4.32, 22.22], [8.84, 2.75, 24.42], [8.84, -1.96, 2.22], [8.83, -0.39, 4.43], [7.48, -1.18, 6.64], [8.82, -1.95, 8.85], [8.8, -0.38, 11.08], [7.43, -1.13, 13.32], [8.8, -0.38, 15.57], [8.82, -1.95, 17.8], [7.48, -1.18, 20.0], [8.84, -0.39, 22.22], [8.84, -1.96, 24.42], [10.2, 0.39, 2.22], [10.2, 1.96, 4.43], [8.84, 1.17, 6.66], [10.2, 0.38, 8.87], [10.2, 1.94, 11.08], [8.76, 1.23, 13.32], [10.2, 1.94, 15.57], [10.2, 0.38, 17.78], [8.84, 1.17, 19.99], [10.2, 1.96, 22.22], [10.2, 0.39, 24.42], [11.55, 2.75, 2.22], [11.56, 4.32, 4.43], [10.2, 3.54, 6.64], [11.55, 2.75, 8.88], [11.55, 4.31, 11.11], [10.24, 3.35, 13.32], [11.55, 4.31, 15.54], [11.55, 2.75, 17.77], [10.2, 3.54, 20.0], [11.56, 4.32, 22.22], [11.55, 2.75, 24.42], [11.56, -1.96, 2.22], [11.56, -0.39, 4.42], [10.2, -1.18, 6.63], [11.6, -1.95, 8.8], [11.6, -0.41, 11.11], [10.06, -0.96, 13.32], [11.6, -0.41, 15.54], [11.6, -1.95, 17.84], [10.2, -1.18, 20.02], [11.56, -0.39, 22.22], [11.56, -1.96, 24.43], [12.91, 0.39, 2.22], [12.91, 1.96, 4.42], [11.56, 1.19, 6.66], [12.92, 0.4, 8.88], [12.91, 1.95, 11.1], [11.62, 1.13, 13.32], [12.91, 1.95, 15.54], [12.92, 0.4, 17.77], [11.56, 1.19, 19.99], [12.91, 1.96, 22.22], [12.91, 0.39, 24.42], [15.64, 0.39, 2.22], [15.63, 1.96, 4.43], [14.27, 1.18, 6.64], [15.63, 0.4, 8.87], [15.62, 1.96, 11.08], [14.23, 1.18, 13.32], [15.62, 1.96, 15.56], [15.63, 0.4, 17.78], [14.27, 1.18, 20.0], [15.64, 1.96, 22.22], [15.64, 0.39, 24.42], [1.03, 1.13, 13.32]]}, "run_times": ["search for forms and paths on the learned potential PET-MAD, 14 runs (107 to 144 atoms): 2 to 3,549 s each on 8 vCPUs (AMD EPYC, Intel Xeon).", "search for forms and paths on the learned potential PET-MAD, 2 runs (143 to 145 atoms): 739 to 8,109 s each on 16 vCPUs (AMD EPYC).", "r²SCAN relaxations of forms, paths and saddles in the DFT code, 11 runs (143 to 144 atoms): 580 to 1,859 s each on 16 vCPUs (AMD EPYC, AMD EPYC 9755, Intel Xeon, Intel Xeon 6975P-C, Intel Xeon Platinum 8488C).", "r²SCAN single point, with a search for lower electronic states, in the DFT code, 7 runs (143 to 144 atoms): 68 to 80 s each on one H100.", "PBEsol stresses of the perfect crystal, for its lattice, in the DFT code (1 atoms): 5 s on 16 vCPUs (AMD EPYC).", "PBEsol single point, with a search for lower electronic states, in the DFT code, 4 runs (143 to 144 atoms): 28 to 36 s each on one H100.", "RPBE stresses of the perfect crystal, for its lattice, in the DFT code (1 atoms): 5 s on 16 vCPUs (AMD EPYC).", "RPBE single point, with a search for lower electronic states, in the DFT code, 4 runs (143 to 144 atoms): 32 to 38 s each on one H100.", "r²SCAN single point, with a search for lower electronic states, in the DFT code, 2 runs (108 to 144 atoms): 49 to 61 s each on one H200.", "PBEsol single point, with a search for lower electronic states, in the DFT code (144 atoms): 27 s on one H200.", "RPBE single point, with a search for lower electronic states, in the DFT code (144 atoms): 25 s on one H200.", "r²SCAN relaxations of forms, paths and saddles in the DFT code, 5 runs (107 to 108 atoms): 714 to 2,849 s each on 8 vCPUs (Intel Xeon).", "r²SCAN single point, with a search for lower electronic states, in the DFT code, 5 runs (107 to 108 atoms): 349 to 756 s each on 16 vCPUs (AMD EPYC, Intel Xeon, Intel Xeon 6975P-C).", "PBEsol single point, with a search for lower electronic states, in the DFT code, 4 runs (107 to 108 atoms): 213 to 287 s each on 8 vCPUs (AMD EPYC, AMD EPYC 9755).", "RPBE single point, with a search for lower electronic states, in the DFT code, 4 runs (107 to 108 atoms): 240 to 926 s each on 8 vCPUs (AMD EPYC, AMD EPYC 9755, Intel Xeon)."]}